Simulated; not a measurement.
{"formula": "Na8ZrP4", "space_group": "Fd-3m", "property": "effective masses", "method": {"name": "r²SCAN without spin–orbit coupling or phonons, as the bare bands' conductivity masses, averaged over each edge's carriers at 300 K", "program": "The DFT code and BoltzTraP2 26.3.1", "known_error": "In our tests against HSE06 with spin–orbit coupling, r²SCAN's mean masses were 8% off for the electrons of 12 semiconductors and 13% off for the holes of nine, which were mostly too light."}, "notes": ["The distance to the next band is the least at one k-point, among the states within 0.1 eV of the edge.", "A density-of-states mass gives the effective density of states at 300 K, and can lie under the conductivity mass where a band isn't parabolic.", "The remaining notes are on the crystal's structure and ground state.", "The gap in r²SCAN is typically 20 to 30% too narrow, by our tests."], "values": {"electron_mass_mₑ": 1.0, "electron_density_of_states_mass_mₑ": 0.79, "effective_density_of_conduction_states_at_300_K_per_cm3": 1.8e+19, "conduction_bottom_at": "Γ", "distance_to_the_next_conduction_band_eV": 0.24, "hole_mass_mₑ": 1.6, "hole_density_of_states_mass_mₑ": 3.1, "effective_density_of_valence_states_at_300_K_per_cm3": 1.4e+20, "valence_top_at": "Γ", "distance_to_the_next_valence_band_eV": 0.0}, "structure": {"origin_choice": 2, "cell": {"a": 13.604}, "sites": [["Na", "16c", 0, 0, 0], ["Na", "48f", 0.4058, 0.125, 0.125], ["Zr", "8a", 0.125, 0.125, 0.125], ["P", "32e", 0.2323, 0.2323, 0.2323]], "relaxed_in": "r²SCAN", "starting_structure": "a guess, made by putting other elements into another crystal's structure, and relaxing or resizing it with learned potentials"}, "ground_state": {"method": "r²SCAN", "program": "dft", "energy_above_hull_meV_per_atom": 0, "magnetic_order": "none"}, "notes_on_the_results": {"notes": ["Three bands meet at the valence top, to within 5 meV."]}, "run_times": {"this_property": ["r²SCAN single point with band energies (26 atoms, 16 k-points, bands at 10 k-points): 24 s on 4 vCPUs (Intel Xeon).", "r²SCAN single point with band energies, 4 runs (26 atoms, 16 k-points): from 13 s (bands at 20 k-points) to 87 s (bands at 320 k-points) on 16 vCPUs (Intel Xeon), summing to 3.5 min.", "BoltzTraP2, band interpolation and Boltzmann transport (26 atoms, 10 bands, 67 irreducible k-points): 3 s on 4 vCPUs (AMD EPYC).", "Together these used 57 vCPU-minutes."]}}